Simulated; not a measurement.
{"material": "P6₃/mmc Nb₂AlC(10-10) on Cmc2₁ Ag₂GeS₃(100)", "family": "metals on semiconductors and insulators", "design": {"substrate": "Ag2GeS3", "film": "Nb2AlC", "fit": 1}, "method": "One abrupt interface between two stoichiometric slabs in vacuum, at 0 K, with the film strained to the substrate. Indices are on the axes of each space group's standard setting. Each crystal was relaxed beforehand in r²SCAN+rVV10 in VASP. The learned potential PET-MAD ranked its faces and endings, and with D3 chose the arrangement, and but for magnetic metals and some other magnets set the film's thinning and inner displacements and each slab's far face, which DFT holds as they are. r²SCAN+rVV10 in our DFT code (PAW, 480 eV, dipole correction) relaxed up to 6 Å on each side of the interface, and the same atoms of each slab alone, for up to three pairs of endings. The values are those of the pair with the highest work of separation less the cost of its two cuts, which is the potential's less what the bare slabs gain in DFT. Band edges are those of the unstrained bulk crystals in HSE06, plus any spin–orbit shift from r²SCAN in VASP, lined up by the atoms' potentials in each slab's middle, and followed to the interface along any field there.", "check_against_measurements": {"summary": "The barriers were compared with published measurements on 249 pairs, whatever face was measured and with a pair's two barriers related by its measured gap, and were 0.45 eV off for electrons and 0.53 for holes (root mean square), with the largest misses on wide gaps. Their differences between two substrates under one metal beat predicting none, though for electrons only narrowly without the gaps of over 5 eV, but those between two metals on one substrate didn't: they were 0.44 eV off against 0.38, though 70% of those measured at 0.2 eV or more had the right sign. The works were compared with those of 62 pairs, mostly from liquid drops on ceramics or glass and then raised by 28% (the median by which the solid metals' calculated surface energies exceed their liquids' measured surface tensions), and were 0.76 J/m² too high on average, most of all on nitrides, SiC and diamond, and their differences were worse than predicting none (1.04 against 0.54 J/m²). The dipole is unchecked. Where two metals' barriers were calculated to differ by 0.65 eV or more, the measured difference was typically a third of that, so a ranking of metals is the calculation's, and may not hold in real contacts. The 25 electron barriers that were calculated at 0.6 eV or less, with 1.5 eV or more for holes, were 0.5 eV too low on average. About a fifth of the library was added after this comparison: most of its magnets, ordered alloys and semimetals, every crystal of over 24 atoms, and those with Pr, Nd or a noble gas. Eleven electron barriers with those metals, seven of them Cr's, were then 0.77 eV off, or 0.43 without Cr on BN, which was 2.2 eV too low. Three more were stopped unfinished.", "properties": {"electron barrier": {"bar": "missed, with an error in a change of substrate of 0.63 eV, against a bar of 0.40 and 1.31 for predicting no change", "least_change_taken_as_resolved": "0.65 eV"}, "hole barrier": {"bar": "missed, with an error in a change of substrate of 0.80 eV, against a bar of 0.40 and 1.71 for predicting no change", "least_change_taken_as_resolved": "0.8 eV"}}, "failed": {"a barrier's change between two metals on one substrate": "an error of 0.44 eV, against a bar of 0.40 and 0.38 for predicting no change", "work of separation": "an error in a change of 1.04 J/m², against a bar of 0.45 and 0.54 for predicting no change"}}, "known_limit": "Against measurements of liquid metals on crystals with a gap, this method's works of separation did worse than predicting no change. They are those of ideal, clean faces, and can be many times the measured ones, above all on diamond, SiC and nitrides.", "warnings": ["Nothing tests how far the two crystals would react in time, or whether this interface could be grown. Other faces, endings or oxygen contents can give very different values."], "caution": "Some of these results are doubtful; see the notes after them.", "substrate": {"formula": "Ag2GeS3", "space_group": "Cmc2_1", "lattice_lengths_A": [11.71, 6.995, 6.43], "face": "(100)", "cells_in_the_ending": 1, "outer_planes_before_relaxing": "Ag₂S₂, Ge₂S₂ at 1.8 Å", "on_the_relaxed_bare_face": "each element's outermost atom lies at a depth of 0.0 Å for S, 0.7 Å for Ag and 1.9 Å for Ge", "hse06_gap_eV": 1.62, "r2scan_rvv10_gap_without_spin_orbit_coupling_eV": 0.92, "spin_orbit_coupling_included": true, "bare_ionisation_energy_eV": 6.19, "bare_electron_affinity_eV": 4.57}, "film": {"formula": "Nb2AlC", "space_group": "P6_3/mmc", "lattice_lengths_A": [3.097, 3.097, 13.922], "face": "(10-10)", "cells_in_the_ending": 1, "outer_planes_before_relaxing": "Al, Nb₂ at 0.9 Å, C₂ at 1.8 Å, Nb₂Al at 2.7 Å", "on_the_relaxed_bare_face": "each element's outermost atom lies at a depth of 0.0 Å for Al, 0.7 Å for Nb and 1.3 Å for C", "note": "The lattice lengths are the unstrained crystal's, and the bare levels the strained film's.", "bare_work_function_eV": 4.13}, "fit": "2 cells of Nb₂AlC(10-10) on 2 of Ag₂GeS₃(100), with [1-210] along [001], in 90.0 Å² and 176 atoms; the film is strained by +3.8% and +0.5% in the plane and −0.8% along its normal", "values": {"electron_barrier_eV": 0.47, "hole_barrier_eV": 1.15, "work_of_separation_J_per_m2": 1.15, "shortest_distance_across_A": 2.28, "interface_dipole_eV": -0.9}, "standard_errors": {}, "definitions": {"electron_barrier_eV": "The substrate's conduction edge less the Fermi level.", "hole_barrier_eV": "The Fermi level less the substrate's valence edge.", "work_of_separation_J_per_m2": "The energy to part the interface into two relaxed slabs, with the film still strained.", "shortest_distance_across_A": "The shortest distance between an atom of the substrate and one of the film.", "interface_dipole_eV": "How far joining raises the film's levels against the substrate's, from where a common vacuum level puts them."}, "search": ["the learned potential PET-MAD, with D3's dispersion, relaxed 32 placings, and has a work of separation of 1.22 J/m² for this one", "Ag₂GeS₃ ends, before relaxing and in one cell of its face, in Ag₂S₂, Ge₂S₂ at 1.8 Å", "Nb₂AlC ends, before relaxing and in one cell of its face, in Al, Nb₂ at 0.9 Å, C₂ at 1.8 Å, Nb₂Al at 2.7 Å"], "other_endings": [], "bonding": "shortest distance across 2.28 Å (Al–S, the film's atom first); contacts within 1.17 times their covalent radii and 0.7 Å of both atoms' shortest: Al–S 1.1 per nm² at 2.28 Å, C–Ag 1.1 per nm² at 2.35 Å, Nb–S 4.4 per nm² at 2.49–2.59 Å, Al–Ag 2.2 per nm² at 2.60–2.65 Å, Nb–Ag 5.6 per nm² at 2.79–2.99 Å", "structure": {"cell_A": [[6.43, 0.0, 0.0], [0.0, 13.99, 0.0], [0.0, 0.0, 50.4]], "symbols": "S S Ag Ag Ge Ge S S Ag Ag S S S S Ag Ag Ge Ge S S Ag Ag S S S S Ag Ag Ge Ge S S Ag Ag S S S S Ag Ag Ge Ge S S Ag Ag S S S S Ag Ag Ge Ge S S Ag Ag S S S S Ag Ag Ge Ge S S Ag Ag S S S S Ag Ag Ge Ge S S Ag Ag S S S S Ag Ag Ge Ge S S Ag Ag S S Al Nb Nb C C Nb Nb Al Nb Nb Al C C Nb Nb Al Nb Nb Al C C Nb Nb Al Nb Nb Al C C Nb Nb Al Nb Nb Al C C Nb Nb Al Al Nb Nb C C Nb Nb Al Nb Nb Al C C Nb Nb Al Nb Nb Al C C Nb Nb Al Nb Nb Al C C Nb Nb Al Nb Nb Al C C Nb Nb Al", "substrate_atoms": 96, "positions_from_the_learned_potential_A": [[0.73, 2.04, 7.09], [3.94, 4.96, 7.09], [3.02, 2.77, 7.74], [6.22, 4.23, 7.74], [3.42, 5.89, 8.97], [0.21, 1.11, 8.97], [1.1, 6.01, 9.04], [4.32, 0.99, 9.05], [0.01, 4.48, 10.82], [3.22, 2.52, 10.82], [3.96, 4.89, 10.84], [0.74, 2.11, 10.84], [0.72, 5.64, 13.01], [3.93, 1.36, 13.01], [3.21, 5.96, 13.05], [6.42, 1.04, 13.05], [3.4, 2.38, 14.86], [0.18, 4.62, 14.86], [1.06, 2.51, 14.86], [4.28, 4.49, 14.86], [6.42, 1.04, 16.66], [3.21, 5.96, 16.66], [3.93, 1.36, 16.7], [0.72, 5.64, 16.7], [0.72, 2.14, 18.86], [3.93, 4.86, 18.86], [3.21, 2.46, 18.91], [6.42, 4.53, 18.91], [3.4, 5.87, 20.71], [0.18, 1.12, 20.71], [1.06, 6.01, 20.71], [4.28, 0.99, 20.71], [6.42, 4.53, 22.51], [3.21, 2.46, 22.51], [3.93, 4.86, 22.56], [0.72, 2.14, 22.56], [0.68, 6.05, 24.37], [4.25, 1.32, 24.77], [3.18, 6.25, 24.57], [0.31, 0.65, 24.59], [3.46, 2.54, 26.39], [0.42, 4.97, 26.27], [1.24, 2.55, 26.08], [4.29, 4.61, 26.3], [0.53, 1.88, 28.33], [3.84, 5.7, 28.45], [3.9, 1.61, 28.56], [0.69, 5.73, 28.98], [0.73, 9.04, 7.09], [3.94, 11.95, 7.09], [3.02, 9.76, 7.74], [6.22, 11.22, 7.74], [3.42, 12.88, 8.97], [0.21, 8.1, 8.97], [1.1, 13.0, 9.04], [4.32, 7.98, 9.05], [0.01, 11.47, 10.82], [3.22, 9.52, 10.82], [3.96, 11.89, 10.84], [0.74, 9.1, 10.84], [0.72, 12.63, 13.01], [3.93, 8.35, 13.01], [3.21, 12.95, 13.05], [6.42, 8.03, 13.05], [3.4, 9.37, 14.86], [0.18, 11.61, 14.86], [1.06, 9.5, 14.86], [4.28, 11.48, 14.86], [6.42, 8.03, 16.66], [3.21, 12.95, 16.66], [3.93, 8.35, 16.7], [0.72, 12.63, 16.7], [0.72, 9.13, 18.86], [3.93, 11.85, 18.86], [3.21, 9.46, 18.91], [6.42, 11.53, 18.91], [3.4, 12.87, 20.71], [0.18, 8.12, 20.71], [1.06, 13.0, 20.71], [4.28, 7.98, 20.71], [6.42, 11.53, 22.51], [3.21, 9.46, 22.51], [3.93, 11.85, 22.56], [0.72, 9.13, 22.56], [0.8, 12.26, 24.87], [3.91, 8.62, 24.87], [3.19, 13.06, 24.78], [0.0, 8.41, 25.02], [3.38, 9.43, 26.82], [0.1, 11.73, 26.87], [0.99, 9.57, 27.11], [4.18, 11.6, 26.87], [0.17, 8.77, 29.36], [2.93, 13.27, 28.32], [3.99, 8.33, 28.62], [0.5, 12.98, 28.62], [3.88, 10.98, 43.31], [2.28, 13.27, 42.7], [2.28, 8.69, 42.71], [3.88, 7.35, 42.15], [3.88, 0.62, 42.15], [2.28, 1.69, 41.16], [2.28, 6.28, 41.16], [2.28, 10.98, 41.01], [0.67, 13.25, 40.26], [0.67, 8.71, 40.27], [0.67, 3.99, 40.23], [2.28, 7.45, 39.39], [2.28, 0.53, 39.38], [3.88, 1.74, 38.51], [3.88, 6.24, 38.51], [3.88, 10.98, 38.49], [2.28, 13.25, 37.63], [2.27, 8.72, 37.64], [2.27, 3.99, 37.66], [3.88, 7.49, 36.76], [3.88, 0.49, 36.76], [2.27, 1.72, 35.88], [2.28, 6.26, 35.88], [2.27, 10.98, 35.85], [0.67, 13.25, 35.0], [0.67, 8.73, 35.01], [0.67, 3.99, 35.08], [2.28, 7.52, 34.12], [2.29, 0.47, 34.11], [3.88, 1.74, 33.19], [3.89, 6.21, 33.26], [3.88, 10.99, 33.29], [2.27, 13.27, 32.34], [2.29, 8.72, 32.37], [2.18, 3.97, 32.57], [0.66, 7.7, 31.39], [0.67, 0.42, 31.43], [2.34, 1.6, 30.63], [2.28, 6.36, 30.78], [0.67, 3.8, 30.19], [0.67, 10.98, 43.31], [5.5, 13.27, 42.7], [5.49, 8.69, 42.71], [0.67, 7.35, 42.15], [0.67, 0.62, 42.15], [5.49, 1.69, 41.16], [5.49, 6.28, 41.16], [5.49, 10.98, 41.01], [3.89, 13.25, 40.26], [3.89, 8.71, 40.27], [3.88, 3.99, 40.23], [5.49, 7.45, 39.39], [5.49, 0.53, 39.38], [0.67, 1.74, 38.51], [0.67, 6.24, 38.51], [0.66, 10.98, 38.49], [5.49, 13.25, 37.63], [5.49, 8.72, 37.64], [5.49, 3.99, 37.66], [0.67, 7.49, 36.76], [0.67, 0.49, 36.76], [5.49, 1.72, 35.88], [5.49, 6.26, 35.88], [5.49, 10.98, 35.85], [3.88, 13.26, 34.99], [3.88, 8.73, 35.01], [3.88, 3.97, 35.07], [5.49, 7.52, 34.13], [5.48, 0.48, 34.11], [0.67, 1.7, 33.25], [0.67, 6.27, 33.23], [0.67, 10.99, 33.29], [5.5, 13.26, 32.35], [5.47, 8.72, 32.38], [5.58, 3.97, 32.56], [3.9, 7.6, 31.48], [3.88, 0.29, 31.39], [5.44, 1.61, 30.67], [5.5, 6.31, 30.79], [3.87, 4.0, 30.48]], "relaxed_positions_A": [[0.73, 2.04, 7.09], [3.94, 4.96, 7.09], [3.02, 2.77, 7.74], [6.22, 4.23, 7.74], [3.42, 5.89, 8.97], [0.21, 1.11, 8.97], [1.1, 6.01, 9.04], [4.32, 0.99, 9.05], [0.01, 4.48, 10.82], [3.22, 2.52, 10.82], [3.96, 4.89, 10.84], [0.74, 2.11, 10.84], [0.72, 5.64, 13.01], [3.93, 1.36, 13.01], [3.21, 5.96, 13.05], [6.42, 1.04, 13.05], [3.4, 2.38, 14.86], [0.18, 4.62, 14.86], [1.06, 2.51, 14.86], [4.28, 4.49, 14.86], [6.42, 1.04, 16.66], [3.21, 5.96, 16.66], [3.93, 1.36, 16.7], [0.72, 5.64, 16.7], [0.72, 2.14, 18.86], [3.93, 4.86, 18.86], [3.21, 2.46, 18.91], [6.42, 4.53, 18.91], [3.4, 5.87, 20.71], [0.18, 1.12, 20.71], [1.06, 6.01, 20.71], [4.28, 0.99, 20.71], [6.42, 4.53, 22.51], [3.21, 2.46, 22.51], [3.93, 4.86, 22.56], [0.72, 2.14, 22.56], [0.69, 6.05, 24.36], [4.29, 1.3, 24.72], [3.17, 6.17, 24.67], [0.35, 0.57, 24.54], [3.49, 2.5, 26.36], [0.5, 4.93, 26.26], [1.26, 2.49, 26.04], [4.35, 4.58, 26.29], [0.57, 2.03, 28.35], [3.9, 5.65, 28.46], [3.88, 1.61, 28.56], [0.66, 5.77, 28.94], [0.73, 9.04, 7.09], [3.94, 11.95, 7.09], [3.02, 9.76, 7.74], [6.22, 11.22, 7.74], [3.42, 12.88, 8.97], [0.21, 8.1, 8.97], [1.1, 13.0, 9.04], [4.32, 7.98, 9.05], [0.01, 11.47, 10.82], [3.22, 9.52, 10.82], [3.96, 11.89, 10.84], [0.74, 9.1, 10.84], [0.72, 12.63, 13.01], [3.93, 8.35, 13.01], [3.21, 12.95, 13.05], [6.42, 8.03, 13.05], [3.4, 9.37, 14.86], [0.18, 11.61, 14.86], [1.06, 9.5, 14.86], [4.28, 11.48, 14.86], [6.42, 8.03, 16.66], [3.21, 12.95, 16.66], [3.93, 8.35, 16.7], [0.72, 12.63, 16.7], [0.72, 9.13, 18.86], [3.93, 11.85, 18.86], [3.21, 9.46, 18.91], [6.42, 11.53, 18.91], [3.4, 12.87, 20.71], [0.18, 8.12, 20.71], [1.06, 13.0, 20.71], [4.28, 7.98, 20.71], [6.42, 11.53, 22.51], [3.21, 9.46, 22.51], [3.93, 11.85, 22.56], [0.72, 9.13, 22.56], [0.81, 12.19, 24.88], [3.86, 8.59, 24.89], [3.17, 13.09, 24.76], [-0.04, 8.37, 25.03], [3.33, 9.44, 26.82], [0.07, 11.66, 26.88], [0.93, 9.52, 27.11], [4.15, 11.6, 26.84], [0.05, 8.8, 29.39], [2.87, 13.29, 28.28], [3.88, 8.35, 28.66], [0.47, 12.9, 28.63], [3.9, 10.99, 43.29], [2.29, 13.28, 42.69], [2.29, 8.71, 42.69], [3.9, 7.37, 42.13], [3.9, 0.63, 42.13], [2.29, 1.71, 41.15], [2.29, 6.29, 41.15], [2.29, 10.99, 40.99], [0.68, 13.27, 40.24], [0.68, 8.73, 40.25], [0.68, 4.0, 40.22], [2.29, 7.46, 39.37], [2.29, 0.54, 39.37], [3.9, 1.75, 38.5], [3.9, 6.26, 38.49], [3.89, 11.0, 38.47], [2.29, 13.27, 37.62], [2.29, 8.73, 37.62], [2.29, 4.0, 37.65], [3.9, 7.5, 36.74], [3.9, 0.51, 36.74], [2.29, 1.74, 35.86], [2.29, 6.27, 35.86], [2.29, 11.0, 35.84], [0.68, 13.24, 35.0], [0.68, 8.76, 35.02], [0.68, 4.01, 35.1], [2.29, 7.55, 34.11], [2.3, 0.47, 34.08], [3.89, 1.72, 33.19], [3.89, 6.23, 33.25], [3.89, 11.01, 33.22], [2.28, 13.26, 32.33], [2.31, 8.78, 32.38], [2.2, 3.99, 32.61], [0.68, 7.75, 31.39], [0.68, 0.43, 31.42], [2.36, 1.62, 30.59], [2.3, 6.4, 30.74], [0.7, 3.89, 30.24], [0.68, 10.99, 43.29], [5.51, 13.28, 42.69], [5.51, 8.71, 42.69], [0.68, 7.37, 42.13], [0.68, 0.63, 42.13], [5.5, 1.71, 41.15], [5.5, 6.29, 41.15], [5.5, 10.99, 40.99], [3.9, 13.27, 40.24], [3.9, 8.73, 40.25], [3.9, 4.0, 40.22], [5.5, 7.46, 39.37], [5.5, 0.54, 39.37], [0.68, 1.75, 38.5], [0.68, 6.26, 38.49], [0.68, 11.0, 38.47], [5.5, 13.27, 37.62], [5.5, 8.73, 37.62], [5.5, 4.0, 37.65], [0.68, 7.5, 36.74], [0.68, 0.51, 36.74], [5.5, 1.74, 35.86], [5.5, 6.27, 35.86], [5.5, 11.0, 35.84], [3.9, 13.25, 35.0], [3.89, 8.76, 35.01], [3.9, 3.99, 35.09], [5.5, 7.55, 34.1], [5.49, 0.47, 34.09], [0.68, 1.71, 33.24], [0.68, 6.31, 33.21], [0.68, 11.01, 33.22], [5.51, 13.25, 32.33], [5.48, 8.77, 32.38], [5.59, 3.99, 32.59], [3.9, 7.63, 31.49], [3.9, 0.3, 31.41], [5.44, 1.63, 30.63], [5.52, 6.34, 30.79], [3.86, 4.04, 30.51]], "largest_force_eV_per_A": 0.05}, "notes_on_the_results": {"warnings": ["The joined cell has rearranged, moving an atom of Ag in Ag₂GeS₃ by 1.3 Å, and another search could end elsewhere."]}, "run_times": ["structure search with the learned potential PET-MAD and D3 (176 atoms): 285 s on 16 vCPUs (Intel Xeon).", "r²SCAN+rVV10 potentials and edges of a bulk crystal in our DFT code (12 atoms): 7 s on 16 vCPUs (AMD EPYC).", "HSE06 band edges of a bulk crystal in our DFT code (12 atoms): 14 s on 16 vCPUs (AMD EPYC).", "r²SCAN+rVV10 relaxation of a slab in our DFT code, 3 runs (80 to 176 atoms): 65 to 753 s each on 16 vCPUs (AMD EPYC, Intel Xeon).", "r²SCAN+rVV10 single point of a slab in our DFT code, 3 runs (80 to 176 atoms): 52 to 415 s each on 16 vCPUs (AMD EPYC)."]}